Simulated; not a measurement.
{"material": "Pmn2₁ Cu₂MgSiS₄(010) on Pmn2₁ Cu₃PSe₄(010)", "family": "junctions of semiconductors and insulators", "design": {"substrate": "Cu3PSe4", "film": "Cu2MgSiS4", "fit": 1}, "method": "One abrupt interface between two stoichiometric slabs in vacuum, at 0 K, with the film strained to the substrate. Indices are on the axes of each space group's standard setting. Each crystal was relaxed beforehand in r²SCAN+rVV10 in VASP. The learned potential PET-MAD ranked its faces and endings, and with D3 chose the arrangement, and but for magnetic metals and some other magnets set the film's thinning and inner displacements and each slab's far face, which DFT holds as they are. r²SCAN+rVV10 in our DFT code (PAW, 480 eV, dipole correction) relaxed up to 6 Å on each side of the interface, and the same atoms of each slab alone, for up to three pairs of endings. The values are those of the pair with the highest work of separation less the cost of its two cuts, which is the potential's less what the bare slabs gain in DFT. Band edges are those of the unstrained bulk crystals in HSE06, plus any spin–orbit shift from r²SCAN in VASP, lined up by the atoms' potentials in each slab's middle, and followed to the interface along any field there.", "check_against_measurements": {"summary": "The valence offsets were compared with published measurements on 103 pairs, whatever face was measured, and the conduction offsets on 40, many of them derived from measured gaps. They were 0.91 and 0.93 eV off (root mean square). Half of the valence offsets were within 0.38 eV, but 19 missed by over 1 eV, and the worst by 3.9 eV. Sorted afterwards, those with a face that is said to be made neutral by a partly filled plane, or with a warning of a field, did no better than predicting no change, and those with a gap of over 6 eV were about 1.2 eV off. The work and the dipole are unchecked. About a fifth of the library was added after this comparison: most of its magnets, ordered alloys and semimetals, every crystal of over 24 atoms, and those with Pr, Nd or a noble gas.", "properties": {"valence offset": {"bar": "missed, with a mean error in a change of 0.92 eV, against a bar of 0.35 and 1.76 for predicting no change", "least_change_taken_as_resolved": "0.95 eV"}, "conduction offset": {"bar": "missed, with a mean error in a change of 0.70 eV, against a bar of 0.35 and 1.42 for predicting no change", "least_change_taken_as_resolved": "0.95 eV"}}}, "warnings": ["Nothing tests how far the two crystals would react in time, or whether this interface could be grown. Other faces, endings or oxygen contents can give very different values."], "substrate": {"formula": "Cu3PSe4", "space_group": "Pmn2_1", "lattice_lengths_A": [7.638, 6.639, 6.357], "face": "(010)", "cells_in_the_ending": 1, "outer_planes_before_relaxing": "Cu₂Se₂, CuPSe₂ at 1.2 Å", "on_the_relaxed_bare_face": "each element's outermost atom lies at a depth of 0.0 Å for Se, 0.9 Å for Cu and 1.1 Å for P", "hse06_gap_eV": 1.07, "r2scan_rvv10_gap_without_spin_orbit_coupling_eV": 0.37, "spin_orbit_coupling_included": true, "bare_ionisation_energy_eV": 5.28, "bare_electron_affinity_eV": 4.21}, "film": {"formula": "Cu2MgSiS4", "space_group": "Pmn2_1", "lattice_lengths_A": [7.507, 6.385, 6.154], "face": "(010)", "cells_in_the_ending": 1, "outer_planes_before_relaxing": "Cu₂S₂, MgSiS at 1.0 Å, S at 1.3 Å", "on_the_relaxed_bare_face": "each element's outermost atom lies at a depth of 0.0 Å for S, 0.6 Å for Cu, 1.0 Å for Si and 1.1 Å for Mg", "note": "The lattice lengths are the unstrained crystal's, and the bare levels the strained film's.", "hse06_gap_eV": 3.11, "r2scan_rvv10_gap_without_spin_orbit_coupling_eV": 2.24, "spin_orbit_coupling_included": true, "bare_ionisation_energy_eV": 6.0, "bare_electron_affinity_eV": 2.9}, "fit": "1 cell of Cu₂MgSiS₄(010) on 1 of Cu₃PSe₄(010), with [001] along [001], in 48.6 Å² and 112 atoms; the film is strained by +3.3% and +1.8% in the plane and −2.1% along its normal", "values": {"valence_offset_eV": -0.87, "conduction_offset_eV": 1.16, "work_of_separation_J_per_m2": 0.77, "shortest_distance_across_A": 2.3, "interface_dipole_eV": -0.15, "alignment": "straddling (type I), with the lower conduction edge in Cu₃PSe₄ and the higher valence edge in Cu₃PSe₄"}, "standard_errors": {}, "definitions": {"valence_offset_eV": "The film's valence edge less the substrate's.", "conduction_offset_eV": "The film's conduction edge less the substrate's.", "work_of_separation_J_per_m2": "The energy to part the interface into two relaxed slabs, with the film still strained.", "shortest_distance_across_A": "The shortest distance between an atom of the substrate and one of the film.", "interface_dipole_eV": "How far joining raises the film's levels against the substrate's, from where a common vacuum level puts them."}, "search": ["the learned potential PET-MAD, with D3's dispersion, relaxed 32 placings, and has a work of separation of 0.79 J/m² for this one", "Cu₃PSe₄ ends, before relaxing and in one cell of its face, in Cu₂Se₂, CuPSe₂ at 1.2 Å", "Cu₂MgSiS₄ ends, before relaxing and in one cell of its face, in Cu₂S₂, MgSiS at 1.0 Å, S at 1.3 Å"], "other_endings": [], "bonding": "shortest distance across 2.30 Å (S–Cu, the film's atom first); contacts within 1.17 times their covalent radii and 0.7 Å of both atoms' shortest: S–Cu 4.1 per nm² at 2.30 Å, Cu–Se 4.1 per nm² at 2.42 Å", "structure": {"cell_A": [[6.357, 0.0, 0.0], [0.0, 7.638, 0.0], [0.0, 0.0, 57.6]], "symbols": "Se Se Cu Cu Se P Cu Se Se Cu P Se Cu Cu Se Se Se Se Cu Cu Se P Cu Se Se Cu P Se Cu Cu Se Se Se Se Cu Cu Se P Cu Se Se Cu P Se Cu Cu Se Se Se Se Cu Cu Se P Cu Se Se Cu P Se Cu Cu Se Se S S Cu Cu S Si Mg S S Mg Si S Cu Cu S S S S Cu Cu S Si Mg S S Mg Si S Cu Cu S S S S Cu Cu S Si Mg S S Mg Si S Cu Cu S S", "substrate_atoms": 64, "positions_from_the_learned_potential_A": [[5.7, 2.01, 7.18], [5.69, 5.64, 7.19], [3.59, 1.85, 8.11], [3.58, 5.79, 8.11], [2.31, 3.82, 8.08], [0.05, 3.83, 8.32], [6.12, 0.01, 8.48], [2.3, 7.64, 8.68], [5.61, 3.82, 10.46], [3.2, 3.82, 10.34], [3.19, 0.0, 10.74], [5.46, 7.64, 10.77], [0.09, 1.96, 11.67], [0.09, 5.67, 11.67], [2.46, 1.86, 11.76], [2.46, 5.78, 11.76], [5.63, 1.96, 13.92], [5.63, 5.68, 13.92], [3.27, 1.87, 14.02], [3.27, 5.76, 14.02], [2.29, 3.82, 14.96], [0.02, 3.82, 15.01], [0.0, 0.0, 15.14], [2.4, 0.0, 15.2], [5.58, 3.82, 17.11], [3.18, 3.82, 17.17], [3.2, 0.0, 17.31], [5.47, 0.0, 17.35], [0.09, 1.94, 18.3], [0.09, 5.69, 18.3], [2.46, 1.86, 18.4], [2.46, 5.78, 18.4], [5.63, 1.96, 20.56], [5.63, 5.68, 20.56], [3.27, 1.87, 20.66], [3.27, 5.76, 20.66], [2.29, 3.82, 21.6], [0.02, 3.82, 21.65], [0.0, 0.0, 21.78], [2.4, 0.0, 21.84], [5.58, 3.82, 23.75], [3.18, 3.82, 23.81], [3.2, 0.0, 23.95], [5.47, 0.0, 23.99], [0.09, 1.94, 24.94], [0.09, 5.69, 24.94], [2.46, 1.86, 25.04], [2.46, 5.78, 25.04], [5.64, 1.96, 27.2], [5.64, 5.66, 27.2], [3.27, 1.87, 27.28], [3.27, 5.76, 27.28], [2.3, 3.81, 28.22], [0.04, 3.82, 28.28], [0.01, 7.63, 28.4], [2.41, 7.63, 28.45], [5.6, 3.81, 30.39], [3.21, 3.81, 30.42], [3.21, 7.63, 30.56], [5.48, 7.63, 30.61], [0.07, 1.93, 31.6], [0.07, 5.69, 31.61], [2.46, 1.85, 31.62], [2.45, 5.77, 31.62], [2.51, 5.88, 50.41], [2.51, 1.73, 50.42], [0.38, 5.77, 49.79], [0.37, 1.82, 49.8], [5.45, 7.62, 49.61], [3.26, 7.62, 49.44], [3.25, 3.8, 49.28], [5.78, 3.8, 49.24], [2.63, 7.62, 47.37], [0.13, 7.62, 47.33], [0.09, 3.8, 47.19], [2.24, 3.8, 47.03], [3.32, 5.72, 46.29], [3.32, 1.89, 46.29], [5.63, 5.55, 46.22], [5.63, 2.06, 46.22], [2.45, 5.88, 44.14], [2.45, 1.72, 44.14], [0.14, 5.71, 44.07], [0.14, 1.9, 44.08], [5.41, 7.62, 43.3], [3.25, 7.62, 43.17], [3.27, 3.8, 43.03], [5.77, 3.8, 42.99], [2.6, 7.62, 41.13], [0.1, 7.62, 41.09], [0.08, 3.8, 40.95], [2.24, 3.8, 40.81], [3.32, 5.72, 40.04], [3.32, 1.88, 40.04], [5.63, 5.55, 39.97], [5.63, 2.06, 39.97], [2.45, 5.89, 37.89], [2.45, 1.73, 37.9], [0.14, 5.73, 37.83], [0.15, 1.88, 37.83], [5.42, 7.63, 37.06], [3.26, 7.63, 36.92], [3.29, 3.81, 36.81], [5.79, 3.81, 36.78], [2.61, 7.63, 34.88], [0.12, 7.63, 34.86], [0.08, 3.81, 34.74], [2.24, 3.81, 34.59], [3.34, 5.7, 33.88], [3.34, 1.91, 33.88], [5.63, 5.54, 33.76], [5.64, 2.07, 33.76]], "relaxed_positions_A": [[5.7, 2.01, 7.18], [5.69, 5.64, 7.19], [3.59, 1.85, 8.11], [3.58, 5.79, 8.11], [2.31, 3.82, 8.08], [0.05, 3.83, 8.32], [6.12, 0.01, 8.48], [2.3, 7.64, 8.68], [5.61, 3.82, 10.46], [3.2, 3.82, 10.34], [3.19, 0.0, 10.74], [5.46, 7.64, 10.77], [0.09, 1.96, 11.67], [0.09, 5.67, 11.67], [2.46, 1.86, 11.76], [2.46, 5.78, 11.76], [5.63, 1.96, 13.92], [5.63, 5.68, 13.92], [3.27, 1.87, 14.02], [3.27, 5.76, 14.02], [2.29, 3.82, 14.96], [0.02, 3.82, 15.01], [0.0, 0.0, 15.14], [2.4, 0.0, 15.2], [5.58, 3.82, 17.11], [3.18, 3.82, 17.17], [3.2, 0.0, 17.31], [5.47, 0.0, 17.35], [0.09, 1.94, 18.3], [0.09, 5.69, 18.3], [2.46, 1.86, 18.4], [2.46, 5.78, 18.4], [5.63, 1.96, 20.56], [5.63, 5.68, 20.56], [3.27, 1.87, 20.66], [3.27, 5.76, 20.66], [2.29, 3.82, 21.6], [0.02, 3.82, 21.65], [0.0, 0.0, 21.78], [2.4, 0.0, 21.84], [5.58, 3.82, 23.75], [3.18, 3.82, 23.81], [3.2, 0.0, 23.95], [5.47, 0.0, 23.99], [0.09, 1.94, 24.94], [0.09, 5.69, 24.94], [2.46, 1.86, 25.04], [2.46, 5.78, 25.04], [5.64, 1.96, 27.19], [5.64, 5.67, 27.19], [3.28, 1.87, 27.28], [3.27, 5.76, 27.28], [2.3, 3.81, 28.22], [0.03, 3.81, 28.29], [0.01, 7.63, 28.39], [2.4, 7.63, 28.45], [5.59, 3.81, 30.4], [3.2, 3.81, 30.42], [3.2, 7.63, 30.55], [5.47, 7.63, 30.6], [0.07, 1.92, 31.61], [0.07, 5.7, 31.61], [2.45, 1.86, 31.63], [2.45, 5.77, 31.63], [2.52, 5.89, 50.45], [2.52, 1.73, 50.45], [0.38, 5.78, 49.82], [0.38, 1.83, 49.83], [5.46, 7.62, 49.64], [3.27, 7.63, 49.47], [3.26, 3.81, 49.32], [5.79, 3.81, 49.27], [2.64, 7.63, 47.4], [0.13, 7.63, 47.37], [0.1, 3.81, 47.22], [2.25, 3.81, 47.06], [3.33, 5.72, 46.33], [3.33, 1.9, 46.33], [5.64, 5.55, 46.26], [5.64, 2.07, 46.25], [2.46, 5.89, 44.18], [2.46, 1.73, 44.18], [0.15, 5.71, 44.11], [0.15, 1.9, 44.11], [5.42, 7.63, 43.34], [3.26, 7.63, 43.2], [3.28, 3.81, 43.06], [5.78, 3.81, 43.02], [2.6, 7.63, 41.16], [0.1, 7.63, 41.12], [0.08, 3.81, 40.98], [2.24, 3.81, 40.85], [3.33, 5.73, 40.07], [3.32, 1.89, 40.08], [5.64, 5.55, 40.01], [5.63, 2.07, 40.01], [2.46, 5.89, 37.93], [2.46, 1.73, 37.93], [0.15, 5.74, 37.86], [0.15, 1.88, 37.86], [5.42, 7.63, 37.07], [3.26, 7.63, 36.94], [3.29, 3.81, 36.83], [5.79, 3.81, 36.79], [2.61, 7.63, 34.9], [0.11, 7.63, 34.85], [0.08, 3.81, 34.75], [2.24, 3.81, 34.61], [3.34, 5.7, 33.88], [3.34, 1.91, 33.88], [5.63, 5.54, 33.76], [5.63, 2.07, 33.76]], "largest_force_eV_per_A": 0.018}, "notes_on_the_results": {"warnings": ["In the slab of Cu₂MgSiS₄, the elements' potentials have shifted from the bulk's by amounts that differ by 0.26 eV, and their mean places its edges."]}, "run_times": ["structure search with the learned potential PET-MAD and D3 (112 atoms): 171 s on 16 vCPUs (AMD EPYC).", "r²SCAN+rVV10 potentials and edges of a bulk crystal in our DFT code, 2 runs (16 atoms): 9 to 19 s each on 16 vCPUs (AMD EPYC, Intel Xeon).", "HSE06 band edges of a bulk crystal in our DFT code, 2 runs (16 atoms): 11 to 22 s each on 16 vCPUs (AMD EPYC, Intel Xeon).", "r²SCAN+rVV10 relaxation of a slab in our DFT code, 3 runs (48 to 112 atoms): 81 to 417 s each on 16 vCPUs (Intel Xeon).", "r²SCAN+rVV10 single point of a slab in our DFT code, 3 runs (48 to 112 atoms): 37 to 182 s each on 16 vCPUs (AMD EPYC, Intel Xeon)."]}